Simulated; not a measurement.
{"material": "Pbcn Mo₂C(010) on Ibam SiS₂(010)", "family": "metals on semiconductors and insulators", "design": {"substrate": "SiS2", "film": "Mo2C", "fit": 1}, "method": "One abrupt interface between two stoichiometric slabs in vacuum, at 0 K, with the film strained to the substrate. Indices are on the axes of each space group's standard setting. Each crystal was relaxed beforehand in r²SCAN+rVV10 in VASP. The learned potential PET-MAD ranked its faces and endings, and with D3 chose the arrangement, and but for magnetic metals and some other magnets set the film's thinning and inner displacements and each slab's far face, which DFT holds as they are. r²SCAN+rVV10 in our DFT code (PAW, 480 eV, dipole correction) relaxed up to 6 Å on each side of the interface, and the same atoms of each slab alone, for up to three pairs of endings. The values are those of the pair whose joined cell has the lowest energy in that DFT, once their unlike far faces are allowed for. The joined cells have the same atoms, and what one far face costs more than another is taken from single points of the same method, on slabs as wide as one repeat of the ending, which have those far faces, as the potential relaxed them, under the same top. Band edges are those of the unstrained bulk crystals in HSE06, plus any spin–orbit shift, lined up by the atoms' potentials in each slab's middle, and followed to the interface along any field there.", "check_against_measurements": {"summary": "The barriers were compared with published measurements on 249 pairs, whatever face was measured and with a pair's two barriers related by its measured gap, and were 0.45 eV off for electrons and 0.53 for holes (root mean square), with the largest misses on wide gaps. Their differences between two substrates under one metal beat predicting none, though for electrons only narrowly without the gaps of over 5 eV, but those between two metals on one substrate didn't: they were 0.44 eV off against 0.38, though 70% of those measured at 0.2 eV or more had the right sign. The works were compared with those of 62 pairs, mostly from liquid drops on ceramics or glass and then raised by 28% (the median by which the solid metals' calculated surface energies exceed their liquids' measured surface tensions), and were 0.76 J/m² too high on average, most of all on nitrides, SiC and diamond, and their differences were worse than predicting none (1.04 against 0.54 J/m²). The dipole is unchecked. Where two metals' barriers were calculated to differ by 0.65 eV or more, the measured difference was typically a third of that, so a ranking of metals is the calculation's, and may not hold in real contacts. The 25 electron barriers that were calculated at 0.6 eV or less, with 1.5 eV or more for holes, were 0.5 eV too low on average. About a fifth of the library was added after this comparison: most of its magnets, ordered alloys and semimetals, every crystal of over 24 atoms, and those with Pr, Nd or a noble gas. Eleven electron barriers with those metals, seven of them Cr's, were then 0.77 eV off, or 0.43 without Cr on BN, which was 2.2 eV too low. Three more were stopped unfinished.", "properties": {"electron barrier": {"bar": "missed, with an error in a change of substrate of 0.63 eV, against a bar of 0.40 and 1.31 for predicting no change", "least_change_taken_as_resolved": "0.65 eV"}, "hole barrier": {"bar": "missed, with an error in a change of substrate of 0.80 eV, against a bar of 0.40 and 1.71 for predicting no change", "least_change_taken_as_resolved": "0.8 eV"}}, "failed": {"a barrier's change between two metals on one substrate": "an error of 0.44 eV, against a bar of 0.40 and 0.38 for predicting no change", "work of separation": "an error in a change of 1.04 J/m², against a bar of 0.45 and 0.54 for predicting no change"}}, "known_limit": "Against measurements of liquid metals on crystals with a gap, this method's works of separation did worse than predicting no change. They are those of ideal, clean faces, and can be many times the measured ones, above all on diamond, SiC and nitrides. Our DFT code often warns that a k-mesh, which is shifted off Γ, lacks the crystal's symmetry. For 107 bulk crystals with that warning, the HSE06 gaps were within 0.1 eV of VASP's. Its effect on the slabs is untested.", "warnings": ["Nothing tests how far the two crystals would react in time, or whether this interface could be grown. Other faces, endings or oxygen contents can give very different values."], "caution": "Some of these results are doubtful; see the notes after them.", "substrate": {"formula": "SiS2", "space_group": "Ibam", "lattice_lengths_A": [5.58, 9.494, 5.525], "face": "(010)", "cells_in_the_ending": 1, "outer_planes_before_relaxing": "S₂, Si₂ at 1.1 Å, S₂ at 2.3 Å", "on_the_relaxed_bare_face": "each element's outermost atom lies at a depth of 0.0 Å for S and 1.2 Å for Si", "hse06_gap_eV": 3.87, "r2scan_rvv10_gap_without_spin_orbit_coupling_eV": 3.13, "spin_orbit_coupling_included": false, "bare_ionisation_energy_eV": 6.88, "bare_electron_affinity_eV": 3.01}, "film": {"formula": "Mo2C", "space_group": "Pbcn", "lattice_lengths_A": [4.721, 6.046, 5.207], "face": "(010)", "cells_in_the_ending": 1, "outer_planes_before_relaxing": "Mo₂C, Mo₂C at 1.5 Å", "on_the_relaxed_bare_face": "each element's outermost atom lies at a depth of 0.0 Å for C and 0.3 Å for Mo", "note": "The lattice lengths are the unstrained crystal's, and the bare levels the strained film's.", "bare_work_function_eV": 4.15}, "fit": "5 cells of Mo₂C(010) on 4 of SiS₂(010), with [201] along [001], in 123.3 Å² and 216 atoms; the film is strained by +4.9% and −4.4% in the plane and −0.3% along its normal", "values": {"electron_barrier_eV": 1.52, "hole_barrier_eV": 2.35, "work_of_separation_J_per_m2": 1.42, "shortest_distance_across_A": 2.37, "interface_dipole_eV": -0.38}, "standard_errors": {}, "definitions": {"electron_barrier_eV": "The substrate's conduction edge less the Fermi level.", "hole_barrier_eV": "The Fermi level less the substrate's valence edge.", "work_of_separation_J_per_m2": "The energy to part the interface into two relaxed slabs, with the film still strained.", "shortest_distance_across_A": "The shortest distance between an atom of the substrate and one of the film.", "interface_dipole_eV": "How far joining raises the film's levels against the substrate's, from where a common vacuum level puts them."}, "search": ["the learned potential PET-MAD, with D3's dispersion, relaxed 32 placings of 2 pairs of endings, and has a work of separation of 1.49 J/m² for this one", "SiS₂ ends, before relaxing and in one cell of its face, in S₂, Si₂ at 1.1 Å, S₂ at 2.3 Å", "Mo₂C ends, before relaxing and in one cell of its face, in Mo₂C, Mo₂C at 1.5 Å"], "other_endings": ["in the same DFT with Mo₂C ending in another arrangement of the same planes, which ranks 0.10 J/m² behind: electron barrier 1.33 eV, hole barrier 2.54 eV, dipole −0.04 eV and work of separation 1.51 J/m², with a bare work function of 4.29 eV for Mo₂C and Mo–S nearest across (its joined cell's furthest atom, of Si, moved 1.73 Å; less sure, for a rearranged joined cell and the start of a reaction or of mixing)"], "bonding": "shortest distance across 2.37 Å (Mo–S, the film's atom first); contacts within 1.17 times their covalent radii and 0.7 Å of both atoms' shortest: Mo–S 8.9 per nm² at 2.37–2.83 Å, Mo–Si 3.2 per nm² at 2.54–3.04 Å", "structure": {"cell_A": [[11.049, 0.0, 0.0], [0.0, 11.159, 0.0], [0.0, 0.0, 43.2]], "symbols": "S S Si Si S S S S Si Si S S S S Si Si S S S S Si Si S S S S Si Si S S S S Si Si S S S S Si Si S S S S Si Si S S S S Si Si S S S S Si Si S S S S Si Si S S S S Si Si S S S S Si Si S S S S Si Si S S S S Si Si S S S S Si Si S S C Mo Mo Mo Mo C C Mo Mo Mo Mo C C Mo Mo Mo Mo C C Mo Mo Mo Mo C C Mo Mo Mo Mo C C Mo Mo Mo Mo C C Mo Mo Mo Mo C C Mo Mo Mo Mo C C Mo Mo Mo Mo C C Mo Mo Mo Mo C C Mo Mo Mo Mo C C Mo Mo Mo Mo C C Mo Mo Mo Mo C C Mo Mo Mo Mo C C Mo Mo Mo Mo C C Mo Mo Mo Mo C C Mo Mo Mo Mo C C Mo Mo Mo Mo C C Mo Mo Mo Mo C C Mo Mo Mo Mo C", "substrate_atoms": 96, "positions_from_the_learned_potential_A": [[11.05, 3.94, 6.81], [2.76, 1.65, 6.81], [4.14, 2.79, 7.96], [1.38, 2.79, 7.96], [11.05, 1.63, 9.09], [2.76, 3.95, 9.1], [2.76, 1.17, 11.67], [0.0, 4.41, 11.67], [1.38, 5.58, 12.8], [4.14, 5.58, 12.8], [2.76, 4.41, 13.93], [0.0, 1.17, 13.93], [0.0, 3.96, 16.42], [2.76, 1.62, 16.42], [4.14, 2.79, 17.54], [1.38, 2.79, 17.54], [0.0, 1.62, 18.67], [2.76, 3.96, 18.67], [2.63, 0.26, 22.27], [10.96, 4.47, 21.05], [0.84, 10.99, 23.22], [3.74, 10.54, 23.89], [2.46, 4.5, 23.4], [4.98, 2.1, 24.11], [11.05, 9.52, 6.81], [2.76, 7.23, 6.81], [4.14, 8.37, 7.96], [1.38, 8.37, 7.96], [11.05, 7.21, 9.09], [2.76, 9.53, 9.1], [2.76, 6.75, 11.67], [0.0, 9.99, 11.67], [1.38, 11.16, 12.8], [4.14, 11.16, 12.8], [2.76, 9.99, 13.93], [0.0, 6.75, 13.93], [0.0, 9.54, 16.42], [2.76, 7.2, 16.42], [4.14, 8.37, 17.54], [1.38, 8.37, 17.54], [0.0, 7.2, 18.67], [2.76, 9.54, 18.67], [3.07, 6.52, 20.97], [10.69, 10.8, 21.4], [1.39, 5.72, 21.96], [4.18, 5.46, 22.47], [2.85, 8.49, 24.08], [5.58, 6.64, 23.7], [5.52, 3.94, 6.81], [8.28, 1.65, 6.81], [9.67, 2.79, 7.96], [6.9, 2.79, 7.96], [5.52, 1.63, 9.09], [8.28, 3.95, 9.1], [8.29, 1.17, 11.67], [5.52, 4.41, 11.67], [6.91, 5.58, 12.8], [9.67, 5.58, 12.8], [8.29, 4.41, 13.93], [5.52, 1.17, 13.93], [5.52, 3.96, 16.42], [8.29, 1.62, 16.42], [9.67, 2.79, 17.54], [6.91, 2.79, 17.54], [5.52, 1.62, 18.67], [8.29, 3.96, 18.67], [7.64, 1.38, 22.03], [5.65, 4.24, 21.49], [6.49, 0.56, 23.69], [9.3, 0.39, 22.77], [8.67, 4.96, 23.76], [10.66, 1.66, 23.94], [5.52, 9.52, 6.81], [8.28, 7.23, 6.81], [9.67, 8.37, 7.96], [6.9, 8.37, 7.96], [5.52, 7.21, 9.09], [8.28, 9.53, 9.1], [8.29, 6.75, 11.67], [5.52, 9.99, 11.67], [6.91, 11.16, 12.8], [9.67, 11.16, 12.8], [8.29, 9.99, 13.93], [5.52, 6.75, 13.93], [5.52, 9.54, 16.42], [8.29, 7.2, 16.42], [9.67, 8.37, 17.54], [6.91, 8.37, 17.54], [5.52, 7.2, 18.67], [8.29, 9.54, 18.67], [8.1, 6.74, 21.06], [5.51, 10.1, 22.72], [6.99, 5.57, 22.46], [9.75, 5.89, 22.09], [9.14, 9.8, 24.04], [0.16, 7.27, 22.71], [2.78, 8.15, 36.39], [0.07, 5.61, 36.04], [3.28, 6.24, 36.04], [4.33, 8.31, 34.82], [1.23, 8.0, 34.82], [1.67, 5.92, 34.83], [4.99, 7.04, 33.26], [3.12, 6.11, 33.26], [0.23, 5.73, 33.25], [1.33, 7.97, 31.79], [4.23, 8.34, 31.79], [3.89, 4.81, 31.78], [2.76, 8.14, 30.26], [0.17, 5.74, 30.24], [3.15, 6.09, 30.25], [4.26, 8.32, 28.82], [1.28, 7.97, 28.75], [1.64, 5.91, 28.76], [5.01, 7.02, 27.26], [3.12, 6.11, 27.29], [0.29, 5.66, 27.16], [1.22, 7.92, 25.83], [4.26, 8.49, 26.01], [3.96, 4.79, 25.8], [4.99, 1.46, 36.39], [2.28, 10.07, 36.04], [5.49, 10.7, 36.04], [6.54, 1.62, 34.82], [3.44, 1.3, 34.82], [3.88, 10.39, 34.83], [7.2, 0.34, 33.26], [5.33, 10.57, 33.26], [2.44, 10.2, 33.25], [3.54, 1.27, 31.79], [6.44, 1.64, 31.79], [6.1, 9.27, 31.78], [4.98, 1.46, 30.28], [2.36, 10.2, 30.25], [5.37, 10.56, 30.27], [6.49, 1.64, 28.83], [3.48, 1.3, 28.78], [3.87, 10.39, 28.83], [7.18, 0.35, 27.31], [5.26, 10.62, 27.3], [2.39, 10.17, 27.36], [3.59, 1.06, 25.86], [6.49, 1.78, 25.97], [6.05, 9.26, 25.8], [7.2, 5.92, 36.39], [4.49, 3.38, 36.04], [7.7, 4.0, 36.04], [8.75, 6.08, 34.82], [5.65, 5.77, 34.82], [6.09, 3.69, 34.83], [9.41, 4.81, 33.26], [7.54, 3.88, 33.26], [4.65, 3.5, 33.25], [5.75, 5.74, 31.79], [8.65, 6.11, 31.79], [8.31, 2.58, 31.78], [7.22, 5.93, 30.27], [4.59, 3.52, 30.26], [7.61, 3.87, 30.26], [8.72, 6.08, 28.79], [5.71, 5.75, 28.83], [6.1, 3.69, 28.83], [9.43, 4.8, 27.17], [7.53, 3.9, 27.29], [4.64, 3.48, 27.34], [5.73, 5.58, 25.98], [8.7, 6.25, 25.94], [8.26, 2.55, 25.73], [9.41, 10.39, 36.39], [6.7, 7.84, 36.04], [9.91, 8.47, 36.04], [10.96, 10.54, 34.82], [7.86, 10.23, 34.82], [8.3, 8.15, 34.83], [0.57, 9.27, 33.26], [9.75, 8.34, 33.26], [6.86, 7.97, 33.25], [7.96, 10.2, 31.79], [10.86, 10.57, 31.79], [10.52, 7.04, 31.78], [9.42, 10.38, 30.27], [6.82, 7.99, 30.26], [9.82, 8.33, 30.24], [10.9, 10.55, 28.76], [7.92, 10.21, 28.82], [8.32, 8.14, 28.79], [0.52, 9.29, 27.17], [9.71, 8.4, 27.24], [6.89, 7.93, 27.28], [7.79, 10.11, 25.94], [11.01, 10.67, 25.56], [10.5, 7.06, 25.73], [0.57, 3.69, 36.39], [8.91, 1.14, 36.04], [1.07, 1.77, 36.04], [2.12, 3.85, 34.82], [10.07, 3.53, 34.82], [10.51, 1.46, 34.83], [2.78, 2.57, 33.26], [0.91, 1.65, 33.26], [9.07, 1.27, 33.25], [10.17, 3.5, 31.79], [2.02, 3.88, 31.79], [1.68, 0.34, 31.78], [0.56, 3.69, 30.26], [9.04, 1.29, 30.24], [0.96, 1.63, 30.24], [2.05, 3.86, 28.8], [10.15, 3.51, 28.73], [10.55, 1.44, 28.77], [2.77, 2.6, 27.19], [0.96, 1.62, 27.25], [9.06, 1.28, 27.32], [10.09, 3.23, 25.85], [2.14, 4.06, 25.87], [1.77, 0.3, 25.74]], "relaxed_positions_A": [[11.05, 3.94, 6.81], [2.76, 1.65, 6.81], [4.14, 2.79, 7.96], [1.38, 2.79, 7.96], [11.05, 1.63, 9.09], [2.76, 3.95, 9.1], [2.76, 1.17, 11.67], [0.0, 4.41, 11.67], [1.38, 5.58, 12.8], [4.14, 5.58, 12.8], [2.76, 4.41, 13.93], [0.0, 1.17, 13.93], [0.0, 3.96, 16.42], [2.76, 1.62, 16.42], [4.14, 2.79, 17.54], [1.38, 2.79, 17.54], [0.0, 1.62, 18.67], [2.76, 3.96, 18.67], [2.63, 0.29, 22.3], [10.95, 4.47, 21.05], [0.84, 11.02, 23.27], [3.74, 10.55, 23.94], [2.47, 4.4, 23.35], [4.96, 2.14, 24.12], [11.05, 9.52, 6.81], [2.76, 7.23, 6.81], [4.14, 8.37, 7.96], [1.38, 8.37, 7.96], [11.05, 7.21, 9.09], [2.76, 9.53, 9.1], [2.76, 6.75, 11.67], [0.0, 9.99, 11.67], [1.38, 11.16, 12.8], [4.14, 11.16, 12.8], [2.76, 9.99, 13.93], [0.0, 6.75, 13.93], [0.0, 9.54, 16.42], [2.76, 7.2, 16.42], [4.14, 8.37, 17.54], [1.38, 8.37, 17.54], [0.0, 7.2, 18.67], [2.76, 9.54, 18.67], [3.06, 6.51, 20.99], [10.69, 10.82, 21.43], [1.38, 5.68, 21.99], [4.18, 5.4, 22.43], [2.88, 8.48, 24.11], [5.56, 6.59, 23.64], [5.52, 3.94, 6.81], [8.28, 1.65, 6.81], [9.67, 2.79, 7.96], [6.9, 2.79, 7.96], [5.52, 1.63, 9.09], [8.28, 3.95, 9.1], [8.29, 1.17, 11.67], [5.52, 4.41, 11.67], [6.91, 5.58, 12.8], [9.67, 5.58, 12.8], [8.29, 4.41, 13.93], [5.52, 1.17, 13.93], [5.52, 3.96, 16.42], [8.29, 1.62, 16.42], [9.67, 2.79, 17.54], [6.91, 2.79, 17.54], [5.52, 1.62, 18.67], [8.29, 3.96, 18.67], [7.61, 1.37, 22.05], [5.64, 4.22, 21.41], [6.46, 0.58, 23.74], [9.29, 0.42, 22.79], [8.6, 4.99, 23.71], [10.65, 1.72, 23.91], [5.52, 9.52, 6.81], [8.28, 7.23, 6.81], [9.67, 8.37, 7.96], [6.9, 8.37, 7.96], [5.52, 7.21, 9.09], [8.28, 9.53, 9.1], [8.29, 6.75, 11.67], [5.52, 9.99, 11.67], [6.91, 11.16, 12.8], [9.67, 11.16, 12.8], [8.29, 9.99, 13.93], [5.52, 6.75, 13.93], [5.52, 9.54, 16.42], [8.29, 7.2, 16.42], [9.67, 8.37, 17.54], [6.91, 8.37, 17.54], [5.52, 7.2, 18.67], [8.29, 9.54, 18.67], [8.12, 6.73, 20.99], [5.51, 10.1, 22.78], [6.97, 5.57, 22.37], [9.74, 5.9, 22.08], [9.15, 9.81, 24.04], [0.17, 7.26, 22.72], [2.78, 8.15, 36.4], [0.07, 5.61, 36.05], [3.28, 6.24, 36.04], [4.33, 8.31, 34.83], [1.23, 8.0, 34.83], [1.67, 5.92, 34.84], [4.99, 7.04, 33.26], [3.12, 6.11, 33.26], [0.23, 5.74, 33.26], [1.33, 7.97, 31.79], [4.23, 8.34, 31.79], [3.89, 4.81, 31.79], [2.76, 8.16, 30.27], [0.19, 5.75, 30.28], [3.14, 6.1, 30.3], [4.28, 8.32, 28.84], [1.28, 7.98, 28.75], [1.65, 5.93, 28.76], [5.06, 7.0, 27.3], [3.15, 6.11, 27.29], [0.33, 5.66, 27.12], [1.22, 7.93, 25.85], [4.26, 8.45, 26.09], [3.96, 4.83, 25.78], [4.99, 1.46, 36.4], [2.28, 10.07, 36.05], [5.49, 10.7, 36.04], [6.54, 1.62, 34.83], [3.44, 1.3, 34.83], [3.88, 10.39, 34.84], [7.2, 0.34, 33.26], [5.33, 10.58, 33.26], [2.44, 10.2, 33.26], [3.54, 1.27, 31.79], [6.44, 1.65, 31.79], [6.1, 9.27, 31.79], [4.98, 1.46, 30.27], [2.37, 10.21, 30.28], [5.35, 10.57, 30.3], [6.5, 1.63, 28.83], [3.47, 1.31, 28.79], [3.89, 10.39, 28.81], [7.17, 0.34, 27.3], [5.25, 10.62, 27.24], [2.4, 10.19, 27.34], [3.55, 1.09, 25.88], [6.46, 1.8, 26.0], [6.06, 9.24, 25.78], [7.2, 5.92, 36.4], [4.49, 3.38, 36.05], [7.7, 4.01, 36.04], [8.75, 6.08, 34.83], [5.65, 5.77, 34.83], [6.09, 3.69, 34.84], [9.41, 4.81, 33.26], [7.54, 3.88, 33.26], [4.65, 3.5, 33.26], [5.75, 5.74, 31.79], [8.65, 6.11, 31.79], [8.31, 2.58, 31.79], [7.23, 5.92, 30.26], [4.61, 3.52, 30.3], [7.6, 3.87, 30.28], [8.76, 6.06, 28.81], [5.68, 5.74, 28.86], [6.12, 3.69, 28.81], [9.46, 4.78, 27.2], [7.54, 3.89, 27.26], [4.64, 3.49, 27.32], [5.77, 5.6, 25.99], [8.7, 6.18, 25.95], [8.26, 2.54, 25.72], [9.41, 10.39, 36.4], [6.7, 7.84, 36.05], [9.91, 8.47, 36.04], [10.96, 10.55, 34.83], [7.86, 10.23, 34.83], [8.3, 8.15, 34.84], [0.57, 9.27, 33.26], [9.75, 8.34, 33.26], [6.86, 7.97, 33.26], [7.96, 10.2, 31.79], [10.86, 10.57, 31.79], [10.52, 7.04, 31.79], [9.42, 10.38, 30.27], [6.84, 7.98, 30.29], [9.8, 8.33, 30.28], [10.91, 10.56, 28.78], [7.91, 10.2, 28.83], [8.33, 8.14, 28.77], [0.51, 9.29, 27.19], [9.71, 8.39, 27.2], [6.92, 7.94, 27.23], [7.82, 10.09, 25.98], [10.97, 10.64, 25.61], [10.5, 7.05, 25.73], [0.57, 3.69, 36.4], [8.91, 1.15, 36.05], [1.07, 1.77, 36.04], [2.12, 3.85, 34.83], [10.07, 3.54, 34.83], [10.51, 1.46, 34.84], [2.78, 2.58, 33.26], [0.91, 1.65, 33.26], [9.07, 1.27, 33.26], [10.17, 3.51, 31.79], [2.02, 3.88, 31.79], [1.68, 0.34, 31.79], [0.56, 3.69, 30.27], [9.04, 1.28, 30.27], [0.96, 1.64, 30.28], [2.08, 3.88, 28.83], [10.14, 3.51, 28.77], [10.55, 1.45, 28.77], [2.76, 2.62, 27.21], [0.94, 1.63, 27.21], [9.08, 1.25, 27.3], [10.1, 3.23, 25.9], [2.12, 4.08, 25.91], [1.73, 0.32, 25.73]], "largest_force_eV_per_A": 0.057}, "notes_on_the_results": {"warnings": ["The joined cell has rearranged, moving an atom of Si in SiS₂ by 1.8 Å, and another search could end elsewhere.", "The crystals have begun to react or mix, and the values include that. These atoms have lost at least half of their shortest bonds to their own crystal, and are bonded to the other: 3 S of SiS₂ (from Si to Mo).", "The comparison with measurements ranked the pairs of endings by their works of separation less the learned potential's costs of cutting their faces, and wasn't repeated with this ranking."]}, "run_times": ["structure search with the learned potential PET-MAD and D3 (216 atoms): 387 s on 16 vCPUs (Intel Xeon).", "r²SCAN+rVV10 potentials and edges of a bulk crystal in our DFT code (6 atoms): 4 s on 16 vCPUs (AMD EPYC).", "HSE06 band edges of a bulk crystal in our DFT code (6 atoms): 7 s on 16 vCPUs (AMD EPYC).", "r²SCAN+rVV10 relaxation of a slab in our DFT code, 5 runs (96 to 216 atoms): 40 to 806 s each on 16 vCPUs (Intel Xeon).", "r²SCAN+rVV10 single point of a slab in our DFT code, 2 runs (216 atoms): 348 to 390 s each on 60 vCPUs (Intel Xeon).", "r²SCAN+rVV10 single point of a slab in our DFT code, 3 runs (96 to 120 atoms): 101 to 191 s each on 16 vCPUs (Intel Xeon).", "r²SCAN+rVV10 single points of two or three slabs that differ in their far faces, for the ranking, in our DFT code (24 to 36 atoms): 171 s on 16 vCPUs (Intel Xeon).", "HSE06 band edges of SiS₂, at listed points and over the zone, in our DFT code (6 atoms): 10 s on 16 vCPUs (Intel Xeon)."]}